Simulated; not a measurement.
{"formula": "Pb4ScTa3O13", "space_group": "R3m", "property": "orbital make-up of the electronic states", "method": {"name": "r²SCAN, with Löwdin's projections of the states", "program": "our DFT code", "known_error": "In our tests on 61 crystals, our DFT code and VASP agreed within 0.05 eV on a centre and 1 point on a share nine times in ten, but another choice of orbitals often changes a share by 10 to 60% of itself, and typically moves a centre by 0.1 eV, or by 0.3 for an early metal's d and 0.7 for a metal's p."}, "notes": ["Our DFT code projects the states on free atoms' orbitals, made orthogonal by Löwdin's method, and our own script averages over energy, so counts and shares are approximate.", "A shell's centre is the mean energy of the middle 80% of its filled states, over all its element's atoms, and its marks are the means around their 10% and 90% points. Its count includes its share of the bonds, so a formally empty shell has one too.", "What a shell has below the lowest energy that is counted, as in the 2s bands of N, O and F, is left out, so its count can be short.", "Energies are from the valence-band top, and states are counted down to −12 eV, or −17 for Pb 6s. A shell may have gaps between its marks, so its centre is a mean and needn't be a level. Weight in a distant band can pull a mark far out, and the centre too.", "The shares of the highest filled and the lowest empty state are means over any states that are degenerate with them. Those within 0.3 eV can differ, since a flatter band nearby can outweigh that state.", "The rest of the states lies in shells that aren't named, such as most elements' outer s, or in no orbital, as between the atoms. Most metals' empty p shells aren't projected on, so their neighbours' counts and shares take in part of that weight.", "The d shell of Sc is wide enough to take in part of the neighbours' states, so its weight in the filled states can be too high.", "These states are calculated without spin–orbit coupling, which would split Pb 6p and Ta 5d.", "The remaining notes are on the crystal's structure and ground state.", "The gap in r²SCAN is typically 20 to 30% too narrow, by our tests.", "With spin–orbit coupling a gap in r²SCAN is usually too narrow, so it needn't be nearer the real one than the gap without."], "values": {"filled_shells": {"Pb 6s": {"electrons_per_atom": 1.8, "centre_eV": -5.51, "lower_mark_eV": -7.5, "upper_mark_eV": -0.5}, "Pb 6p": {"electrons_per_atom": 0.9, "centre_eV": -2.88, "lower_mark_eV": -5.2, "upper_mark_eV": -0.8}, "Sc 3d": {"electrons_per_atom": 1.1, "centre_eV": -2.34, "lower_mark_eV": -4.2, "upper_mark_eV": -0.5}, "Ta 5d": {"electrons_per_atom": 2.3, "centre_eV": -3.72, "lower_mark_eV": -5.5, "upper_mark_eV": -1.5}, "O 2p": {"electrons_per_atom": 4.9, "centre_eV": -2.27, "lower_mark_eV": -4.8, "upper_mark_eV": -0.5}}, "shares_within_0.3_eV_of_the_valence_band_top_percent": {"O 2p": 74, "Pb 6s": 16, "Pb 6p": 4, "Ta 5d": 3, "Sc 3d": 2, "the rest": 1}, "shares_within_0.3_eV_of_the_conduction_band_bottom_percent": {"Pb 6p": 66, "O 2p": 12, "Pb 6s": 5, "Ta 5d": 1, "the rest": 15}, "shares_of_the_highest_filled_state_percent": {"O 2p": 72, "Pb 6s": 19, "Pb 6p": 4, "Ta 5d": 4, "the rest": 1}, "shares_of_the_lowest_empty_state_percent": {"Pb 6p": 68, "O 2p": 11, "Pb 6s": 4, "Ta 5d": 1, "the rest": 16}}, "structure": {"cell": {"a": 7.507, "c": 18.459}, "sites": [["Pb", "3a", 0, 0, 0], ["Pb", "9b", 0.1644, 0.8356, 0.8288], ["Sc", "3a", 0, 0, 0.5042], ["Ta", "9b", 0.1669, 0.8331, 0.3364], ["O", "3a", 0, 0, 0.8779], ["O", "9b", 0.1286, 0.8714, 0.6921], ["O", "9b", 0.1424, 0.8576, 0.446], ["O", "9b", 0.2017, 0.7983, 0.2368], ["O", "9b", 0.2056, 0.7944, 0.9893]], "relaxed_in": "r²SCAN", "starting_structure": "a guess, made by putting other elements into another crystal's structure, and relaxing or resizing it with learned potentials"}, "ground_state": {"method": "r²SCAN", "program": "our DFT code", "energy_above_hull_meV_per_atom": 0, "magnetic_order": "none"}, "run_times": {"this_property": ["Our DFT code, r²SCAN single point with density of states (21 atoms, 4×4×4 k-mesh, 9×9×9 k-mesh for the density of states): 46 s on 16 vCPUs (Intel Xeon)."]}}